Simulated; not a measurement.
{"property": "wetting of a surface by a metal: the energies of its first pseudomorphic layers", "metal": "W", "substrate": "Ir(100)", "series": ["Whole layers on Ir(100), by the metal", "Whole layers of W, by the substrate"], "slab": "The slab was cut from the bulk crystal, and its lowest 2 atoms are held. Its cell has 9 atoms.", "method": "Plane-wave PAW DFT, with a dipole correction, a 18×18 k-mesh shifted off Γ and 0.15 eV of Gaussian smearing, from which the energies are extrapolated to none. r²SCAN+rVV10 (cutoff 570 eV) chose the structures. PBEsol (420 eV), rev-vdW-DF2 (420 eV) and RPBE (420 eV) relaxed those again wherever they give a value, with no wider search. Each of these has its own lattice constant. In the DFT code each final energy had a search for lower electronic states with collinear spins, which doesn't try every magnetic order. There is no spin–orbit, zero-point or thermal term, and no vibrations were calculated. The free atom is in each method's lowest state, which needn't be the real atom's.", "search": "Each layer has one atom in the face's smallest cell. It was relaxed from each deep hollow of the best stack so far. Each method then relaxed the best again from a shifted start with no symmetry, while the other places may be saddles. The buried layer began as the first, with its atom and the substrate's top one swapped. The face's smallest cell allows nothing with a longer period, such as a slightly denser or looser layer, a dislocation, a ripple, or an alloy or antiferromagnetic order within a layer, any of which could lie lower. The clean face is unreconstructed too, which favours wetting where the real one reconstructs.", "definitions": "A layer's energy is the best stack's with it less the best without it, for each atom, over the unstrained bulk metal. If the first is negative, a whole layer is lower than large islands on this bare surface, so the metal wets it in equilibrium. If it's positive, this pseudomorphic layer alone doesn't wet.", "known_errors": "This method missed our own mark against measurements. In r²SCAN+rVV10 the first layer's sign gave the observed growth in 29 of 35 pairs, and wrongly said 'wets' in 1 and 'does not wet' in 5, while guessing that metals alone are wetted gets 29. Most of the latter misses are cobalt's. Real growth needn't be in equilibrium, and no nitride or carbide was among those pairs. On twelve of their own faces, metals' layers, which should be zero, were within 0.04 eV of it (about 1% of their cohesive energies). The smallest cell can hold a layer that isn't stable. Growing a stack layer by layer can miss a lower one. ", "layers'_energies_over_the_bulk_metal_eV": {"layer 1": {"r²SCAN+rVV10": 0.27, "PBEsol": 0.24, "rev-vdW-DF2": 0.25, "RPBE": 0.33}, "layer 2": {"r²SCAN+rVV10": 0.08, "PBEsol": 0.06, "rev-vdW-DF2": 0.05, "RPBE": 0.06}, "layer 3": {"r²SCAN+rVV10": 0.51, "PBEsol": 0.49, "rev-vdW-DF2": 0.48, "RPBE": 0.47}}, "agreement_on_the_sign": {"layer 1": "all 4 methods agree", "layer 2": "all 4 methods agree", "layer 3": "all 4 methods agree"}, "first_layer's_change_of_the_surface_energy_J_per_m2": {"r²SCAN+rVV10": 0.59, "PBEsol": 0.52, "rev-vdW-DF2": 0.54, "RPBE": 0.69}, "first_layer's_binding_against_free_atoms_eV": {"r²SCAN+rVV10": 8.08, "PBEsol": 8.91, "rev-vdW-DF2": 8.48, "RPBE": 7.33}, "first_layer_buried_under_the_substrate's_top_layer_over_lying_on_it_eV": {"r²SCAN+rVV10": -1.1, "PBEsol": -1.06, "rev-vdW-DF2": -1.09, "RPBE": -1.14}, "free_atom's_unpaired_electrons": {"r²SCAN+rVV10": 6.0, "PBEsol": 6.0, "rev-vdW-DF2": 6.0, "RPBE": 6.0}, "bulk_metal_cohesive_energy_eV": {"r²SCAN+rVV10": 8.35, "PBEsol": 9.14, "rev-vdW-DF2": 8.73, "RPBE": 7.65}, "in_r²SCAN+rVV10": {"surface_cell_ang": [[2.711, 0.0], [0.0, 2.711]], "bulk_metal": "bcc, with a = 3.162 Å", "principal_strains_of_the_layers_percent": {"against its own bcc (100)": [-14.3, -14.3], "against fcc (100) at the same volume per atom": [-3.7, -3.7]}, "clean_slab": {"work_function_eV": 5.73}, "with 1 layer": {"neighbours_beneath_from_the_first_layer_up": ["4 Ir at 2.70 Å, and straight above Ir at a depth of 3.90 Å"], "bader_charges_from_the_first_layer_up_e": [0.44], "Hirshfeld_moments_from_the_first_layer_up_muB": [0.0], "top_layer's_d_band_centre_within_-10_to_8_eV_of_the_Fermi_level_eV": -0.15, "work_function_eV": 5.19, "atoms_ang": ["Ir 0.000 0.000 2.000", "Ir 1.356 1.356 3.917", "Ir 0.000 0.000 5.829", "Ir 1.356 1.356 7.757", "Ir 0.000 0.000 9.667", "Ir 1.356 1.356 11.585", "Ir 0.000 0.000 13.512", "Ir 1.356 1.356 15.388", "Ir 0.000 0.000 17.382", "W 1.356 1.356 19.284"]}, "with 2 layers": {"neighbours_beneath_from_the_first_layer_up": ["4 Ir at 2.68 Å, and straight above Ir at a depth of 3.90 Å", "1 W at 2.90 Å and 3 W at 2.91 Å, and straight above Ir at a depth of 4.06 Å"], "bader_charges_from_the_first_layer_up_e": [0.61, -0.09], "Hirshfeld_moments_from_the_first_layer_up_muB": [0.0, 0.0], "top_layer's_d_band_centre_within_-10_to_8_eV_of_the_Fermi_level_eV": -0.04, "work_function_eV": 4.9, "atoms_ang": ["Ir 0.000 0.000 2.000", "Ir 1.356 1.356 3.917", "Ir 0.001 0.001 5.828", "Ir 1.357 1.357 7.757", "Ir 0.002 0.002 9.667", "Ir 1.358 1.358 11.585", "Ir 0.003 0.003 13.514", "Ir 1.358 1.358 15.387", "Ir 0.004 0.004 17.406", "W 1.360 1.360 19.285", "W 2.717 2.717 21.468"]}, "with 3 layers": {"neighbours_beneath_from_the_first_layer_up": ["4 Ir at 2.70 Å, and straight above Ir at a depth of 3.91 Å", "3 W at 2.92 Å and 1 W at 2.93 Å, and straight above Ir at a depth of 4.11 Å", "1 W at 2.92 Å and 3 W at 2.93 Å, and straight above W at a depth of 4.42 Å"], "bader_charges_from_the_first_layer_up_e": [0.5, 0.1, -0.1], "Hirshfeld_moments_from_the_first_layer_up_muB": [0.0, 0.0, 0.0], "top_layer's_d_band_centre_within_-10_to_8_eV_of_the_Fermi_level_eV": -0.09, "work_function_eV": 4.95, "atoms_ang": ["Ir 0.000 0.000 2.000", "Ir 1.356 1.356 3.917", "Ir 0.001 0.001 5.829", "Ir 1.357 1.357 7.758", "Ir 0.002 0.002 9.668", "Ir 1.358 1.358 11.586", "Ir 0.003 0.003 13.515", "Ir 1.359 1.359 15.392", "Ir 0.005 0.005 17.397", "W 1.362 1.362 19.300", "W 2.720 2.720 21.508", "W 4.077 4.077 23.718"]}, "with the buried layer": {"top_atoms_ang": ["Ir 0.000 0.000 13.477", "Ir 1.356 1.356 15.452", "W 0.000 0.000 17.402", "Ir 1.356 1.356 19.225"]}}, "run_times": ["r²SCAN+rVV10 relaxation of a bulk metal in the DFT code, 2 runs (1 atoms): 11 to 12 s each on 8 vCPUs (AMD EPYC).", "r²SCAN+rVV10 relaxation of a clean slab (9 atoms): 123 s on 16 vCPUs (AMD EPYC).", "r²SCAN+rVV10 relaxation of whole layers, with the search for lower states, in the DFT code, 4 runs (10 to 12 atoms): 171 to 277 s each on 8 vCPUs (AMD EPYC).", "r²SCAN+rVV10 relaxation of whole layers from a shifted start, with no symmetry, in the DFT code, 8 runs (10 to 12 atoms): 99 to 210 s each on 8 vCPUs (AMD EPYC).", "PBEsol relaxation of a bulk metal in the DFT code, 2 runs (1 atoms): 8 s each on 8 vCPUs (AMD EPYC).", "PBEsol relaxation of a clean slab (9 atoms): 9 s on 16 vCPUs (AMD EPYC).", "PBEsol relaxation of whole layers, with the search for lower states, in the DFT code, 4 runs (10 to 12 atoms): 61 to 93 s each on 8 vCPUs (AMD EPYC).", "PBEsol relaxation of whole layers from a shifted start, with no symmetry, in the DFT code, 4 runs (10 to 12 atoms): 37 to 87 s each on 8 vCPUs (AMD EPYC).", "rev-vdW-DF2 relaxation of a bulk metal in the DFT code, 2 runs (1 atoms): 7 to 12 s each on 8 vCPUs (AMD EPYC).", "rev-vdW-DF2 relaxation of a clean slab (9 atoms): 11 s on 16 vCPUs (AMD EPYC).", "rev-vdW-DF2 relaxation of whole layers, with the search for lower states, in the DFT code, 4 runs (10 to 12 atoms): 50 to 99 s each on 8 vCPUs (AMD EPYC).", "rev-vdW-DF2 relaxation of whole layers from a shifted start, with no symmetry, in the DFT code, 4 runs (10 to 12 atoms): 43 to 105 s each on 8 vCPUs (AMD EPYC).", "RPBE relaxation of a bulk metal in the DFT code, 2 runs (1 atoms): 7 to 9 s each on 8 vCPUs (AMD EPYC).", "RPBE relaxation of a clean slab (9 atoms): 9 s on 16 vCPUs (AMD EPYC).", "RPBE relaxation of whole layers, with the search for lower states, in the DFT code, 4 runs (10 to 12 atoms): 65 to 128 s each on 8 vCPUs (AMD EPYC).", "RPBE relaxation of whole layers from a shifted start, with no symmetry, in the DFT code, 4 runs (10 to 12 atoms): 50 to 140 s each on 8 vCPUs (AMD EPYC).", "r²SCAN+rVV10 single point of a clean slab, with the search for lower states, in the DFT code (9 atoms): 98 s on 16 vCPUs (AMD EPYC).", "r²SCAN+rVV10 states of a free atom in the DFT code (1 atoms): 43 s on 8 vCPUs (AMD EPYC).", "PBEsol single point of a clean slab, with the search for lower states, in the DFT code (9 atoms): 37 s on 16 vCPUs (AMD EPYC).", "PBEsol states of a free atom in the DFT code (1 atoms): 13 s on 8 vCPUs (AMD EPYC).", "rev-vdW-DF2 single point of a clean slab, with the search for lower states, in the DFT code (9 atoms): 44 s on 16 vCPUs (AMD EPYC).", "rev-vdW-DF2 states of a free atom in the DFT code (1 atoms): 30 s on 8 vCPUs (AMD EPYC).", "RPBE single point of a clean slab, with the search for lower states, in the DFT code (9 atoms): 42 s on 16 vCPUs (AMD EPYC).", "RPBE states of a free atom in the DFT code (1 atoms): 13 s on 8 vCPUs (AMD EPYC)."]}